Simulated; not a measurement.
{"material": "Zr4Al3", "structure_type": "space group P6/mmm", "space_group": "P6/mmm (191)", "method": "Plane-wave PAW DFT, on a perfect, fully ordered crystal. r²SCAN, PBEsol and RPBE each relaxed it at 0 K within its space group, and searched its primitive cell for a lower electronic or magnetic state. Each keeps its own lattice. The main method is r²SCAN, whose lattice and moments any further method takes, with no such search. Spin–orbit coupling is left out unless it's named. The values are thermal means at 295 K over the interpolated bands' Fermi surface, of both spins. ρλ is the resistivity times the mean free path if every state has the same path, and at equal specularity and reflection a lower one usually means that walls and grain boundaries cost less. Its mean is that of the mean conductivity. The ballistic conductance is per area of the named plane. Sheets are counted in the double-zone scheme where the space group sticks bands together. These values have no lab check of their own.", "conventional_cell_by_method": {"r²SCAN": {"a_A": 5.4431, "c_A": 5.382}, "PBEsol": {"a_A": 5.3974, "c_A": 5.3342}, "RPBE": {"a_A": 5.4832, "c_A": 5.4354}}, "primitive_cell_in_r²SCAN": {"vectors_A": [[5.4431, 0.0, 0.0], [-2.7215, 4.7138, 0.0], [0.0, 0.0, 5.382]], "fractional_sites": [["Zr", 0.0, 0.0, 0.2605], ["Zr", 0.0, 0.0, 0.7395], ["Zr", 0.3333, 0.6667, 0.5], ["Zr", 0.6667, 0.3333, 0.5], ["Al", 0.0, 0.5, 0.0], ["Al", 0.5, 0.0, 0.0], ["Al", 0.5, 0.5, 0.0]]}, "by_method": {"r²SCAN": {"rho_lambda_1e-16_ohm_m2": {"along a": 21.8, "along c": 12.1, "mean": 17.2}, "ballistic_conductance_1e15_S_m2": {"(0001)": 0.494, "(10-10)": 0.34, "(11-20)": 0.337, "(10-11)": 0.477, "mean over all planes": 0.435}, "area_of_both_spins_per_A2": 17.7, "mean_speed_1e5_m_s": 5.46, "states_per_eV_and_atom": 0.451}, "PBEsol": {"rho_lambda_1e-16_ohm_m2": {"along a": 18.9, "along c": 11.3, "mean": 15.4}, "ballistic_conductance_1e15_S_m2": {"(0001)": 0.541, "(10-10)": 0.39, "(11-20)": 0.388, "(10-11)": 0.528, "mean over all planes": 0.486}, "area_of_both_spins_per_A2": 19.8, "mean_speed_1e5_m_s": 5.04, "states_per_eV_and_atom": 0.532}, "RPBE": {"rho_lambda_1e-16_ohm_m2": {"along a": 21.9, "along c": 12.0, "mean": 17.2}, "ballistic_conductance_1e15_S_m2": {"(0001)": 0.498, "(10-10)": 0.341, "(11-20)": 0.337, "(10-11)": 0.477, "mean over all planes": 0.435}, "area_of_both_spins_per_A2": 17.8, "mean_speed_1e5_m_s": 4.9, "states_per_eV_and_atom": 0.512}, "r²SCAN with spin–orbit coupling": {"rho_lambda_1e-16_ohm_m2": {"along a": 21.9, "along c": 12.2, "mean": 17.3}, "ballistic_conductance_1e15_S_m2": {"(0001)": 0.491, "(10-10)": 0.338, "(11-20)": 0.335, "(10-11)": 0.475, "mean over all planes": 0.433}, "area_of_both_spins_per_A2": 17.7, "mean_speed_1e5_m_s": 5.45, "states_per_eV_and_atom": 0.45}, "LAK": {"rho_lambda_1e-16_ohm_m2": {"along a": 24.1, "along c": 12.6, "mean": 18.5}, "ballistic_conductance_1e15_S_m2": {"(0001)": 0.47, "(10-10)": 0.308, "(11-20)": 0.305, "(10-11)": 0.448, "mean over all planes": 0.406}, "area_of_both_spins_per_A2": 16.6, "mean_speed_1e5_m_s": 5.68, "states_per_eV_and_atom": 0.402}, "TASK": {"rho_lambda_1e-16_ohm_m2": {"along a": 23.5, "along c": 12.4, "mean": 18.1}, "ballistic_conductance_1e15_S_m2": {"(0001)": 0.476, "(10-10)": 0.316, "(11-20)": 0.313, "(10-11)": 0.458, "mean over all planes": 0.415}, "area_of_both_spins_per_A2": 16.9, "mean_speed_1e5_m_s": 5.99, "states_per_eV_and_atom": 0.39}, "HSE06": {"rho_lambda_1e-16_ohm_m2": {"along a": 26.5, "along c": 12.5, "mean": 19.3}, "ballistic_conductance_1e15_S_m2": {"(0001)": 0.464, "(10-10)": 0.284, "(11-20)": 0.282, "(10-11)": 0.432, "mean over all planes": 0.388}, "area_of_both_spins_per_A2": 15.8, "mean_speed_1e5_m_s": 6.61, "states_per_eV_and_atom": 0.323}}, "mean_rho_lambda": {"range_across_methods_as_percent_of_their_mean": 22.0, "over_copper's_in_the_same_functional": {"r²SCAN": 2.62, "PBEsol": 2.37, "RPBE": 2.49, "r²SCAN with spin–orbit coupling": 2.63, "LAK": 2.8, "TASK": 2.75, "HSE06": 2.93}}, "sheets_in_r²SCAN_at_0_K_with_at_least_1_percent_of_the_area": [{"copies": 1, "form": "open", "percent_of_the_area": 52.0, "mean_speed_1e5_m_s": 5.83}, {"copies": 1, "form": "open", "percent_of_the_area": 29.0, "mean_speed_1e5_m_s": 5.77}, {"copies": 2, "form": "closed, around electrons", "percent_of_the_area": 13.0, "mean_speed_1e5_m_s": 4.27}, {"copies": 3, "form": "closed, around holes", "percent_of_the_area": 5.9, "mean_speed_1e5_m_s": 2.83}], "percent_of_the_projected_states_within_0.1_eV_of_the_Fermi_level_in_r²SCAN": {"Zr s": 4, "Zr p": 3, "Zr d": 77, "Al s": 1, "Al p": 14, "Al d": 1}, "run_times": ["r²SCAN relaxation of the crystal, with a search for lower electronic states, in the DFT code (7 atoms): 54 s on 16 vCPUs (AMD EPYC).", "PBEsol relaxation of the crystal, with a search for lower electronic states, in the DFT code (7 atoms): 61 s on 32 vCPUs (AMD EPYC).", "RPBE relaxation of the crystal, with a search for lower electronic states, in the DFT code (7 atoms): 38 s on 32 vCPUs (AMD EPYC).", "r²SCAN Fermi surface, in the DFT code (7 atoms): 20 s on 16 vCPUs (AMD EPYC).", "PBEsol Fermi surface, in the DFT code (7 atoms): 11 s on 16 vCPUs (AMD EPYC).", "RPBE Fermi surface, in the DFT code (7 atoms): 11 s on 16 vCPUs (AMD EPYC).", "r²SCAN with spin–orbit coupling Fermi surface, in the DFT code (7 atoms): 35 s on 16 vCPUs (AMD EPYC).", "LAK Fermi surface, in the DFT code (7 atoms): 16 s on 16 vCPUs (AMD EPYC).", "TASK Fermi surface, in the DFT code (7 atoms): 16 s on 16 vCPUs (AMD EPYC).", "HSE06 Fermi surface, in the DFT code (7 atoms): 27 s on 16 vCPUs (AMD EPYC)."]}